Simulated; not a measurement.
{"property": "how strain changes a point defect's energies", "host": "rutile SnO2", "formula": "SnO2", "defect": "Sb on a site of Sn paired with a vacancy of O", "symbol": "Sb_Sn–v_O", "method": "Plane-wave PAW DFT, in a supercell of 120 sites with one k-point away from Γ, Gaussian smearing of 0.01 eV and no symmetry, at 0 K and without vibrations, dispersion or spin–orbit coupling. Each charge starts from its own lowest site, structure and spin, which a search of many sites, rebonded shapes and random moves had found in r²SCAN and HSE06, without strain and with an older build. HSE06 relaxed the atoms to 0.005 eV/Å without strain, and to 0.01 at each strain of the series. DD-r²SCAN and r²SCAN each moved the atoms again, without strain. Each method has its own lattice and elastic constants, and its cutoff's middle is 510 eV in HSE06, 570 eV in DD-r²SCAN and 570 eV in r²SCAN. DD-r²SCAN is a dielectric-dependent global hybrid on r²SCAN, whose 24.3% of exact exchange is the inverse of r²SCAN's optical permittivity. G₀W₀ gives only the slope of the host's gap, on r²SCAN's orbitals and lattice and among 4×4×4 k-points, and warned that its gap or screening isn't converged. Each relaxed cell was searched for lower electronic states. A strained one starts from the unstrained structure and magnetic order, so another form may come lower under strain. Dipoles come from the stress less the perfect supercell's, averaged over the defect's own symmetry. Charged formation energies have Kumagai and Oba's correction, with r²SCAN's static permittivity and its slope in the strain. Their dipoles take the band edge's own slope, in place of the program's estimated offset.", "known_error": "Against measurements, and as a share of their mean size, HSE06 missed the volumes of 12 dopants in Si, Ge, GaAs and diamond by 20% on average, the pressure shifts of 16 levels in Si, Ge, GaAs and InP by 19%, and the traceless dipoles of 6 defects in Si and diamond by 26%, with every clear sign right. Most of those levels' shifts are largely the band's own. No other host was checked, and so no oxide or nitride.", "definitions": "Strain and stress are positive in tension. The conventional cell's a lies along x and its b in the plane of x and y, and tensors are listed as xx, yy, zz, yz, xz and xy. The elastic dipole is minus the formation energy's slope in the strain, with the atoms' chemical potentials fixed. The relaxation volume is that energy's slope in the pressure, where 1 Å³ is 6.24 meV/GPa. It's the crystal's change of volume at a fixed number of sites. An atom's listed neighbours are only its nearest, and may leave out bonds that are over about a tenth longer. So these volumes and the series leave out the new site that a vacancy's atom may take elsewhere, which its formation volume and enthalpy would include. A charged defect's values depend on where its electrons go, and have the Fermi level tied to the valence band's top unless they name the conduction band. Where a strain splits either edge, dipoles and slopes take its mean, while the series takes the highest valence state and the lowest conduction one. Under biaxial strain the crystal is a film on the named plane with a free face, and under uniaxial stress a bar along the named direction with free sides, both by linear elasticity. The values hold only for the printed form and its copies under the host's symmetry. Any form on an unlike site or along an unlike bond wasn't strained, though it can lie close in energy and have slopes of the other sign.", "notes": ["At the charge +3: In the search this pair lay above its separated parts at every Fermi level, so it isn't bound, and would last only while they can't move."], "host_crystal": {"space_group": "P4_2/mnm", "a_b_c_Å": {"HSE06": [4.755, 4.755, 3.188], "DD-r²SCAN": [4.721, 4.721, 3.172], "r²SCAN": [4.76, 4.76, 3.201]}, "volume_per_atom_Å3": {"HSE06": 12.01, "DD-r²SCAN": 11.78, "r²SCAN": 12.08}, "bulk_modulus_GPa": {"HSE06": 206, "DD-r²SCAN": 227, "r²SCAN": 203}, "elastic_constants_in_HSE06_GPa": {"C11": 259, "C12": 173, "C13": 155, "C33": 454, "C44": 101, "C66": 206}, "band_gap_eV": {"HSE06": 2.94, "DD-r²SCAN": 4.32, "r²SCAN": 1.78}, "gap_under_pressure_meV_per_GPa": {"HSE06": 55.0, "DD-r²SCAN": 53.7, "r²SCAN": 53.5, "G₀W₀": 69.0}, "dipole_to_add_per_unit_charge_for_the_conduction_band_in_HSE06_eV": [10.5, 10.5, 15.2, 0.0, 0.0, 0.0]}, "states": [{"charge": 3, "net_spin_μB": 0, "structure_in_HSE06": {"point_group_within_0.1_Å": "mm2", "in_words": "One Sb has 5 O at 1.87 to 1.96 Å, and lies 0.30 Å from a site of Sn, which in the perfect crystal has 6 neighbours at a mean 2.06 Å. A site of O, which in the perfect crystal has 3 neighbours at a mean 2.06 Å, is empty, with 2 Sn at 2.30 Å and 1 Sb at 2.35 Å from its middle.", "nearest_atoms_Å": ["Sb -0.83 0.83 0.00", "O -2.15 2.16 0.00", "O -1.45 -0.32 -1.46", "O 0.31 1.46 -1.47", "O -1.45 -0.32 1.46", "O 0.31 1.46 1.47", "Sn 1.90 -1.89 1.74", "Sn 1.90 -1.89 -1.74"]}, "Bader_charges_and_volumes_in_HSE06": "Sb +3.02 e and 11.3 Å³; the perfect host's O -1.32 e and 13.1 Å³; the perfect host's Sn +2.64 e and 9.8 Å³", "elastic_dipole_eV": {"HSE06": [0.5, 0.5, 4.4, 0.0, 0.0, -6.8], "DD-r²SCAN": [-0.3, -0.3, 4.4, 0.0, 0.0, -7.0], "r²SCAN": [0.0, 0.0, 4.7, 0.0, 0.0, -6.1]}, "relaxation_volume_Å3": {"HSE06": 0.9, "DD-r²SCAN": 0.4, "r²SCAN": 0.6}, "relaxation_volume_with_the_Fermi_level_at_the_conduction_band_Å3": {"HSE06": 27.3, "DD-r²SCAN": 26.2, "r²SCAN": 26.4}, "slopes_of_the_formation_energy": {"meV_per_%_of_biaxial_strain": {"(0 0 1)": {"HSE06": 21, "DD-r²SCAN": 36, "r²SCAN": 33}}, "meV_per_%_of_strain_under_uniaxial_stress": {"[1 0 0]": {"HSE06": 4, "DD-r²SCAN": 7, "r²SCAN": 7}}}}, {"charge": 1, "net_spin_μB": 0, "structure_in_HSE06": {"point_group_within_0.1_Å": "m", "in_words": "One Sb has 5 O at 2.06 to 2.15 Å, and lies 0.20 Å from a site of Sn, which in the perfect crystal has 6 neighbours at a mean 2.06 Å. A site of O, which in the perfect crystal has 3 neighbours at a mean 2.06 Å, is empty, with 1 Sb at 1.88 Å and 2 Sn at 2.23 Å from its middle.", "nearest_atoms_Å": ["Sb -0.40 0.40 -0.76", "O -1.37 1.37 -2.28", "O 0.42 -0.42 -2.46", "O -2.00 -0.95 -0.85", "O 0.94 2.00 -0.85", "O -1.47 1.47 0.77", "Sn 1.97 -1.97 0.73", "Sn -0.65 0.65 2.43"]}, "Bader_charges_and_volumes_in_HSE06": "Sb +2.12 e and 16.7 Å³", "elastic_dipole_eV": {"HSE06": [2.0, 2.0, -0.6, 3.2, -3.2, -2.2], "DD-r²SCAN": [0.7, 0.7, -2.3, 3.3, -3.3, -1.8], "r²SCAN": [1.5, 1.5, -0.4, 2.9, -2.9, -1.6]}, "relaxation_volume_Å3": {"HSE06": 1.2, "DD-r²SCAN": 0.1, "r²SCAN": 0.9}, "relaxation_volume_with_the_Fermi_level_at_the_conduction_band_Å3": {"HSE06": 10.0, "DD-r²SCAN": 8.7, "r²SCAN": 9.5}, "slopes_of_the_formation_energy": {"meV_per_%_of_biaxial_strain": {"(0 0 1)": {"HSE06": -45, "DD-r²SCAN": -31, "r²SCAN": -33}}, "meV_per_%_of_strain_under_uniaxial_stress": {"[1 0 0]": {"HSE06": -9, "DD-r²SCAN": -6, "r²SCAN": -7}}}}], "levels": [{"transition": "(+3/+1)", "notes": ["These charges' lowest forms are different centres, on unlike sites, along unlike axes or with their parts exchanged. So this level and its shifts hold only if the defect can move from one to the other."], "above_the_valence_band_eV": {"HSE06": 1.63, "DD-r²SCAN": 2.22, "r²SCAN": 0.7}, "growth_of_its_distance_from_the_valence_band_meV_per_GPa": {"HSE06": 1, "DD-r²SCAN": -1, "r²SCAN": 1}, "growth_of_its_distance_from_the_conduction_band_meV_per_GPa": {"HSE06": 54, "DD-r²SCAN": 55, "r²SCAN": 53}}], "agreement_of_the_methods": "Each of the defect's volumes and slopes has 3 methods. Of the 8 that aren't close to zero, they agree on every sign, and their range is a median 33% of the largest size.", "series_in_HSE06": {"hydrostatic_pressure": {"volume_change_%": [-1.5, 0.0, 1.5], "pressure_GPa": [3.22, 0.0, -2.96], "band_gap_eV": [3.117, 2.944, 2.778], "charge_+3": {"change_in_formation_energy_meV": [14, 0, -30], "the_same_at_the_conduction_band_meV": [532, 0, -529], "mean_distance_from_Sb_to_its_5_nearest_O_Å": [1.937, 1.943, 1.948], "mean_distance_from_an_empty_site_of_O_to_its_neighbours_Å": [2.302, 2.321, 2.338]}, "charge_+1": {"change_in_formation_energy_meV": [11, 0, -35], "the_same_at_the_conduction_band_meV": [184, 0, -201], "mean_distance_from_Sb_to_its_5_nearest_O_Å": [2.076, 2.09, 2.103], "mean_distance_from_an_empty_site_of_O_to_its_neighbours_Å": [2.083, 2.115, 2.148]}, "(+3/+1)_between_different_centres_above_the_valence_band_eV": [1.632, 1.633, 1.631]}, "biaxial_strain_on_(0 0 1)": {"strain_%": [-2.0, -1.0, 0.0, 1.0, 2.0], "stress_GPa": [-6.99, -3.38, 0.0, 3.14, 6.02], "volume_change_per_unit_strain": 1.32, "band_gap_eV": [3.184, 3.058, 2.944, 2.844, 2.76], "rise_of_the_valence_top_beyond_its_mean_slope_meV": [-8, -2, 0, -2, -9], "charge_+3": {"change_in_formation_energy_meV": [-96, -30, 0, -7, -52], "the_same_at_the_conduction_band_meV": [623, 312, 0, -307, -605], "mean_distance_from_Sb_to_its_5_nearest_O_Å": [1.937, 1.94, 1.943, 1.945, 1.947], "mean_distance_from_an_empty_site_of_O_to_its_neighbours_Å": [2.293, 2.307, 2.321, 2.334, 2.346]}, "charge_+1": {"change_in_formation_energy_meV": [21, 30, 0, -62, -150], "the_same_at_the_conduction_band_meV": [261, 144, 0, -162, -335], "mean_distance_from_Sb_to_its_5_nearest_O_Å": [2.068, 2.08, 2.09, 2.099, 2.108], "mean_distance_from_an_empty_site_of_O_to_its_neighbours_Å": [2.058, 2.088, 2.115, 2.142, 2.166]}, "(+3/+1)_between_different_centres_above_the_valence_band_eV": [1.692, 1.663, 1.633, 1.606, 1.584]}, "uniaxial_stress_along_[1 0 0]": {"strain_%": [-1.0, 0.0, 1.0], "stress_GPa": [-1.34, 0.0, 1.36], "volume_change_per_unit_strain": 0.27, "band_gap_eV": [2.968, 2.944, 2.923], "charge_+3": {"change_in_formation_energy_meV": [-13, 0, -6], "the_same_at_the_conduction_band_meV": [58, 0, -70], "mean_distance_from_Sb_to_its_5_nearest_O_Å": [1.942, 1.943, 1.943], "mean_distance_from_an_empty_site_of_O_to_its_neighbours_Å": [2.318, 2.321, 2.323]}, "charge_+1": {"change_in_formation_energy_meV": [5, 0, -14], "the_same_at_the_conduction_band_meV": [29, 0, -36], "mean_distance_from_Sb_to_its_5_nearest_O_Å": [2.088, 2.09, 2.092], "mean_distance_from_an_empty_site_of_O_to_its_neighbours_Å": [2.11, 2.115, 2.121]}, "(+3/+1)_between_different_centres_above_the_valence_band_eV": [1.642, 1.633, 1.629]}}, "run_times": ["HSE06 relaxation and search for lower states of the perfect supercell, in the DFT code (120 atoms): 27 s on one H200.", "HSE06 relaxation and search for lower states, in the DFT code, 2 runs (119 atoms): 23 to 25 s each on one H100.", "HSE06 relaxations and searches for lower states under strain of the perfect supercell, in the DFT code, 2 runs (120 atoms): 42 to 43 s each on one H200.", "HSE06 relaxations and searches for lower states under strain of the perfect supercell, in the DFT code (120 atoms): 67 s on one H100.", "HSE06 relaxations and searches for lower states under strain, in the DFT code, 2 runs (119 atoms): 143 to 198 s each on one H100.", "DD-r²SCAN relaxation and search for lower states of the perfect supercell, in the DFT code (120 atoms): 31 s on one H200.", "DD-r²SCAN relaxation and search for lower states, in the DFT code, 2 runs (119 atoms): 32 to 35 s each on one H100.", "r²SCAN relaxation and search for lower states of the perfect supercell, in the DFT code (120 atoms): 69 s on 8 vCPUs (AMD EPYC).", "r²SCAN relaxation and search for lower states, in the DFT code, 2 runs (119 atoms): 143 to 165 s each on 8 vCPUs (AMD EPYC 9755)."]}